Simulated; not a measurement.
{"material": "C2/c ZnSiO₃(100) on P-3c1 Mg₄Ta₂O₉(0001)", "family": "junctions of semiconductors and insulators", "design": {"substrate": "Mg4Ta2O9", "film": "ZnSiO3", "fit": 1}, "method": "One abrupt interface between two stoichiometric slabs in vacuum, at 0 K, with the film strained to the substrate. Indices are on the axes of each space group's standard setting. Each crystal was relaxed beforehand in r²SCAN+rVV10 in VASP. The learned potential PET-MAD ranked its faces and endings, and with D3 chose the arrangement, and but for magnetic metals and some other magnets set the film's thinning and inner displacements and each slab's far face, which DFT holds as they are. r²SCAN+rVV10 in our DFT code (PAW, 480 eV, dipole correction) relaxed up to 6 Å on each side of the interface, and the same atoms of each slab alone, for up to three pairs of endings. The values are those of the pair with the highest work of separation less the cost of its two cuts, which is the potential's less what the bare slabs gain in DFT. That pair's bare film is then compared, by its shape, with a table, made once beforehand, of the substrates that this library's calculations relaxed for the same cut of its face. Here the most like of them lies clearly above the lowest in a cell that tiles this one, of those with no more paired anions. So the film is also started from that lowest slab, strained to fit, and relaxed and run in the same way as the search's. It ends 0.12 J/m² lower, so the work of separation, the film's bare levels and the dipole are that film's. The field that carries the film's band edges to the interface in the joined cell is still fitted with the search's own film. Band edges are those of the unstrained bulk crystals in HSE06, plus any spin–orbit shift, lined up by the atoms' potentials in each slab's middle, and followed to the interface along any field there. The spin–orbit shifts of Mg₄Ta₂O₉ and ZnSiO₃ are from r²SCAN in VASP.", "check_against_measurements": {"summary": "The valence offsets were compared with published measurements on 103 pairs, whatever face was measured, and the conduction offsets on 40, many of them derived from measured gaps. They were 0.91 and 0.93 eV off (root mean square). Half of the valence offsets were within 0.38 eV, but 19 missed by over 1 eV, and the worst by 3.9 eV. Sorted afterwards, those with a face that is said to be made neutral by a partly filled plane, or with a warning of a field, did no better than predicting no change, and those with a gap of over 6 eV were about 1.2 eV off. The work and the dipole are unchecked. About a fifth of the library was added after this comparison: most of its magnets, ordered alloys and semimetals, every crystal of over 24 atoms, and those with Pr, Nd or a noble gas.", "properties": {"valence offset": {"bar": "missed, with a mean error in a change of 0.92 eV, against a bar of 0.35 and 1.76 for predicting no change", "least_change_taken_as_resolved": "0.95 eV"}, "conduction offset": {"bar": "missed, with a mean error in a change of 0.70 eV, against a bar of 0.35 and 1.42 for predicting no change", "least_change_taken_as_resolved": "0.95 eV"}}}, "warnings": ["Only those faces of Mg₄Ta₂O₉ that have small cells were tried, so it may have one of lower energy.", "Nothing tests how far the two crystals would react in time, or whether this interface could be grown. Other faces, endings or oxygen contents can give very different values."], "caution": "Some of these results are doubtful; see the notes after them.", "substrate": {"formula": "Mg4Ta2O9", "space_group": "P-3c1", "lattice_lengths_A": [5.135, 5.135, 13.96], "face": "(0001)", "cells_in_the_ending": 1, "outer_planes_before_relaxing": "Mg, O₃ at 1.0 Å, Ta at 1.8 Å, Mg at 2.4 Å", "on_the_relaxed_bare_face": "each element's outermost atom lies at a depth of 0.0 Å for Mg, 0.3 Å for O and 1.2 Å for Ta", "hse06_gap_eV": 5.89, "r2scan_rvv10_gap_without_spin_orbit_coupling_eV": 4.82, "spin_orbit_coupling_included": true, "bare_ionisation_energy_eV": 6.44, "bare_electron_affinity_eV": 0.55}, "film": {"formula": "ZnSiO3", "space_group": "C2/c", "lattice_lengths_A": [9.714, 9.108, 5.284], "face": "(100)", "cells_in_the_ending": 1, "outer_planes_before_relaxing": "Zn₂, O₆ at 1.2 Å, Si₂ at 1.8 Å, Si₂ at 2.8 Å (the cut goes through a plane of Zn₄, and leaves it partly filled, with Zn₂)", "on_the_relaxed_bare_face": "each element's outermost atom lies at a depth of 0.0 Å for Zn, 0.3 Å for O and 1.1 Å for Si", "note": "The lattice lengths are the unstrained crystal's, and the bare levels the strained film's.", "hse06_gap_eV": 5.55, "r2scan_rvv10_gap_without_spin_orbit_coupling_eV": 4.15, "spin_orbit_coupling_included": true, "bare_ionisation_energy_eV": 7.35, "bare_electron_affinity_eV": 1.8}, "fit": "1 cell of ZnSiO₃(100) on 2 of Mg₄Ta₂O₉(0001), with [001] along [11-20], in 45.7 Å² and 170 atoms; the film is strained by −2.4% and −2.8% in the plane and +2.4% along its normal", "values": {"valence_offset_eV": 0.27, "conduction_offset_eV": -0.07, "work_of_separation_J_per_m2": 2.09, "shortest_distance_across_A": 1.94, "interface_dipole_eV": 1.18, "alignment": "between types I and II, as the two conduction edges are nearly level"}, "standard_errors": {}, "definitions": {"valence_offset_eV": "The film's valence edge less the substrate's.", "conduction_offset_eV": "The film's conduction edge less the substrate's.", "work_of_separation_J_per_m2": "The energy to part the interface into two relaxed slabs, with the film still strained.", "shortest_distance_across_A": "The shortest distance between an atom of the substrate and one of the film.", "interface_dipole_eV": "How far joining raises the film's levels against the substrate's, from where a common vacuum level puts them."}, "search": ["the learned potential PET-MAD, with D3's dispersion, relaxed 32 placings, and has a work of separation of 2.30 J/m² for this one, against its own bare slabs", "Mg₄Ta₂O₉ ends, before relaxing and in one cell of its face, in Mg, O₃ at 1.0 Å, Ta at 1.8 Å, Mg at 2.4 Å", "ZnSiO₃ ends, before relaxing and in one cell of its face, in Zn₂, O₆ at 1.2 Å, Si₂ at 1.8 Å, Si₂ at 2.8 Å (the cut goes through a plane of Zn₄, and leaves it partly filled, with Zn₂)"], "other_endings": [], "bonding": "shortest distance across 1.94 Å (O–Mg, the film's atom first); contacts within 1.17 times their covalent radii and 0.7 Å of both atoms' shortest: O–Mg 10.9 per nm² at 1.94–2.32 Å, Zn–O 10.9 per nm² at 2.04–2.17 Å, Si–Mg 2.2 per nm² at 2.85 Å", "structure": {"cell_A": [[5.135, 0.0, 0.0], [0.0, 8.895, 0.0], [0.0, 0.0, 51.2]], "symbols": "Mg O O O Ta Mg O O O Mg Ta O O O Mg Mg O O O Ta Mg O O O Mg Ta O O O Mg Mg O O O Ta Mg O O O Mg Ta O O O Mg Mg O O O Ta Mg O O O Mg Ta O O O Mg Mg O O O Ta Mg O O O Mg Ta O O O Mg Mg O O O Ta Mg O O O Mg Ta O O O Mg Zn Zn O O O O O O Si Si Si Si O O O O O O Zn Zn Zn Zn O O O O O O Si Si Si Si O O O O O O Zn Zn Zn Zn O O O O O O Si Si Si Si O O O O O O Zn Zn Zn Zn O O O O O O Si Si Si Si O O O O O O Zn Zn", "substrate_atoms": 90, "positions_from_the_learned_potential_A": [[5.13, 2.96, 6.55], [4.19, 1.39, 6.93], [1.68, 0.12, 6.94], [1.84, 2.93, 6.94], [5.13, 8.89, 7.77], [2.57, 1.48, 8.3], [3.32, 3.15, 9.25], [0.75, 1.3, 9.25], [3.64, 8.89, 9.25], [5.13, 2.96, 10.12], [0.0, 8.89, 10.75], [1.6, 3.02, 11.57], [4.28, 4.32, 11.57], [4.39, 1.55, 11.57], [2.57, 1.48, 12.52], [5.14, 2.96, 12.97], [0.97, 1.42, 13.92], [3.42, 0.13, 13.92], [3.32, 2.9, 13.92], [0.0, 0.0, 14.73], [2.57, 1.48, 15.4], [4.39, 1.29, 16.24], [1.82, 3.16, 16.24], [1.49, 0.0, 16.24], [5.14, 2.96, 17.07], [0.0, 0.0, 17.74], [3.54, 3.02, 18.55], [0.85, 4.32, 18.55], [0.75, 1.55, 18.55], [2.57, 1.48, 19.5], [5.14, 2.96, 19.95], [4.17, 1.42, 20.9], [1.72, 0.13, 20.9], [1.82, 2.9, 20.9], [5.13, 0.01, 21.71], [2.57, 1.48, 22.4], [3.3, 3.17, 23.21], [0.73, 1.31, 23.2], [3.65, 8.88, 23.22], [5.1, 2.98, 24.13], [0.06, 8.88, 24.67], [1.69, 3.07, 25.67], [4.22, 4.37, 25.52], [4.48, 1.53, 25.56], [0.77, 1.57, 27.03], [2.57, 7.41, 6.55], [1.62, 5.83, 6.93], [4.24, 4.57, 6.94], [4.4, 7.37, 6.94], [2.57, 4.44, 7.77], [5.13, 5.93, 8.3], [0.75, 7.6, 9.25], [3.31, 5.75, 9.25], [1.07, 4.44, 9.25], [2.57, 7.41, 10.12], [2.57, 4.45, 10.75], [4.17, 7.47, 11.57], [1.72, 8.77, 11.57], [1.82, 6.0, 11.57], [5.14, 5.93, 12.52], [2.57, 7.41, 12.97], [3.54, 5.87, 13.92], [0.85, 4.57, 13.92], [0.75, 7.34, 13.92], [2.57, 4.45, 14.73], [5.14, 5.93, 15.4], [1.82, 5.73, 16.24], [4.39, 7.61, 16.24], [4.05, 4.45, 16.24], [2.57, 7.41, 17.07], [2.57, 4.45, 17.74], [0.97, 7.47, 18.55], [3.42, 8.77, 18.55], [3.32, 6.0, 18.55], [5.14, 5.93, 19.5], [2.57, 7.41, 19.95], [1.6, 5.87, 20.9], [4.28, 4.57, 20.9], [4.39, 7.34, 20.9], [2.58, 4.44, 21.72], [0.0, 5.93, 22.39], [0.78, 7.62, 23.22], [3.3, 5.75, 23.2], [1.06, 4.42, 23.21], [2.59, 7.42, 24.17], [2.5, 4.49, 24.7], [4.2, 7.5, 25.55], [1.68, 8.88, 25.59], [1.73, 6.01, 25.44], [0.02, 5.95, 26.43], [4.8, 1.56, 44.65], [4.85, 7.14, 44.37], [0.58, 3.1, 44.32], [3.01, 7.14, 44.35], [3.02, 1.46, 44.12], [0.5, 8.81, 44.07], [3.56, 4.65, 44.0], [0.92, 5.62, 44.03], [5.09, 4.3, 43.54], [2.53, 5.84, 43.57], [3.0, 1.47, 42.54], [0.49, 8.87, 42.43], [4.57, 1.17, 41.99], [2.01, 0.26, 41.94], [0.01, 4.35, 41.91], [2.53, 5.9, 41.93], [2.5, 2.79, 41.77], [5.06, 7.47, 41.85], [0.93, 5.99, 40.71], [3.5, 4.22, 40.74], [0.91, 2.91, 40.75], [3.46, 7.33, 40.79], [1.96, 7.41, 39.59], [4.52, 2.86, 39.58], [4.42, 5.92, 39.59], [1.85, 4.35, 39.59], [0.14, 0.37, 39.39], [2.7, 1.01, 39.39], [1.61, 8.81, 38.87], [4.18, 1.47, 38.87], [4.45, 5.91, 37.96], [1.88, 4.36, 37.96], [0.78, 5.45, 37.44], [3.35, 4.82, 37.44], [1.64, 8.8, 37.25], [4.21, 1.47, 37.25], [4.1, 7.31, 37.25], [1.53, 2.97, 37.25], [2.59, 1.6, 36.1], [0.03, 8.67, 36.1], [2.59, 7.4, 36.1], [0.02, 2.87, 36.1], [3.65, 2.97, 34.95], [1.08, 7.31, 34.94], [0.98, 1.47, 34.95], [3.55, 8.8, 34.95], [1.83, 4.82, 34.75], [4.4, 5.46, 34.75], [3.3, 4.36, 34.23], [0.74, 5.91, 34.23], [1.01, 1.47, 33.32], [3.57, 8.81, 33.32], [2.48, 1.01, 32.8], [5.05, 0.37, 32.8], [3.3, 4.35, 32.61], [0.73, 5.93, 32.61], [0.62, 2.85, 32.59], [3.18, 7.43, 32.58], [4.2, 6.05, 31.48], [1.64, 4.25, 31.49], [4.2, 2.91, 31.5], [1.63, 7.35, 31.45], [0.11, 7.37, 30.27], [2.7, 2.91, 30.3], [2.54, 5.82, 30.36], [5.11, 4.38, 30.36], [3.6, 0.49, 30.16], [1.02, 0.91, 30.1], [4.99, 8.79, 29.53], [2.45, 1.48, 29.61], [2.48, 6.0, 28.75], [5.07, 4.36, 28.77], [3.9, 5.36, 28.13], [1.25, 5.09, 28.1], [4.93, 8.89, 27.93], [2.45, 1.53, 27.98], [2.29, 7.47, 28.27], [4.9, 2.94, 28.06], [3.16, 8.58, 27.04], [3.43, 2.78, 26.76]], "relaxed_positions_A": [[5.13, 2.96, 6.55], [4.19, 1.39, 6.93], [1.68, 0.12, 6.94], [1.84, 2.93, 6.94], [5.13, 8.89, 7.77], [2.57, 1.48, 8.3], [3.32, 3.15, 9.25], [0.75, 1.3, 9.25], [3.64, 8.89, 9.25], [5.13, 2.96, 10.12], [0.0, 8.89, 10.75], [1.6, 3.02, 11.57], [4.28, 4.32, 11.57], [4.39, 1.55, 11.57], [2.57, 1.48, 12.52], [5.14, 2.96, 12.97], [0.97, 1.42, 13.92], [3.42, 0.13, 13.92], [3.32, 2.9, 13.92], [0.0, 0.0, 14.73], [2.57, 1.48, 15.4], [4.39, 1.29, 16.24], [1.82, 3.16, 16.24], [1.49, 0.0, 16.24], [5.14, 2.96, 17.07], [0.0, 0.0, 17.74], [3.54, 3.02, 18.55], [0.85, 4.32, 18.55], [0.75, 1.55, 18.55], [2.57, 1.48, 19.5], [5.14, 2.96, 19.95], [4.17, 1.42, 20.9], [1.72, 0.13, 20.9], [1.82, 2.9, 20.9], [5.13, 0.01, 21.7], [2.57, 1.48, 22.41], [3.3, 3.17, 23.22], [0.73, 1.31, 23.21], [3.66, 8.88, 23.22], [5.09, 2.97, 24.14], [0.07, 8.88, 24.67], [1.69, 3.07, 25.68], [4.22, 4.37, 25.53], [4.48, 1.53, 25.56], [0.76, 1.57, 27.03], [2.57, 7.41, 6.55], [1.62, 5.83, 6.93], [4.24, 4.57, 6.94], [4.4, 7.37, 6.94], [2.57, 4.44, 7.77], [5.13, 5.93, 8.3], [0.75, 7.6, 9.25], [3.31, 5.75, 9.25], [1.07, 4.44, 9.25], [2.57, 7.41, 10.12], [2.57, 4.45, 10.75], [4.17, 7.47, 11.57], [1.72, 8.77, 11.57], [1.82, 6.0, 11.57], [5.14, 5.93, 12.52], [2.57, 7.41, 12.97], [3.54, 5.87, 13.92], [0.85, 4.57, 13.92], [0.75, 7.34, 13.92], [2.57, 4.45, 14.73], [5.14, 5.93, 15.4], [1.82, 5.73, 16.24], [4.39, 7.61, 16.24], [4.05, 4.45, 16.24], [2.57, 7.41, 17.07], [2.57, 4.45, 17.74], [0.97, 7.47, 18.55], [3.42, 8.77, 18.55], [3.32, 6.0, 18.55], [5.14, 5.93, 19.5], [2.57, 7.41, 19.95], [1.6, 5.87, 20.9], [4.28, 4.57, 20.9], [4.39, 7.34, 20.9], [2.58, 4.44, 21.71], [0.0, 5.93, 22.39], [0.78, 7.62, 23.23], [3.3, 5.75, 23.21], [1.05, 4.41, 23.22], [2.6, 7.41, 24.16], [2.49, 4.49, 24.7], [4.19, 7.5, 25.55], [1.68, 8.88, 25.61], [1.73, 6.01, 25.45], [0.01, 5.95, 26.42], [4.81, 1.56, 44.66], [4.86, 7.14, 44.39], [0.6, 3.09, 44.33], [3.02, 7.14, 44.36], [3.03, 1.46, 44.13], [0.51, 8.81, 44.08], [3.57, 4.65, 44.01], [0.94, 5.61, 44.04], [5.1, 4.3, 43.56], [2.54, 5.84, 43.58], [3.01, 1.47, 42.55], [0.5, 8.87, 42.44], [4.58, 1.17, 42.0], [2.02, 0.26, 41.96], [0.02, 4.35, 41.92], [2.55, 5.9, 41.94], [2.51, 2.79, 41.79], [5.07, 7.47, 41.87], [0.94, 5.98, 40.72], [3.51, 4.22, 40.75], [0.92, 2.9, 40.77], [3.47, 7.33, 40.8], [1.97, 7.41, 39.6], [4.54, 2.86, 39.6], [4.43, 5.92, 39.6], [1.86, 4.35, 39.6], [0.15, 0.37, 39.4], [2.72, 1.01, 39.4], [1.62, 8.81, 38.88], [4.19, 1.47, 38.88], [4.46, 5.91, 37.97], [1.89, 4.36, 37.97], [0.8, 5.45, 37.46], [3.36, 4.82, 37.46], [1.65, 8.8, 37.26], [4.22, 1.47, 37.26], [4.11, 7.31, 37.26], [1.55, 2.96, 37.26], [2.6, 1.6, 36.11], [0.04, 8.67, 36.11], [2.61, 7.4, 36.11], [0.04, 2.87, 36.11], [3.66, 2.96, 34.96], [1.1, 7.31, 34.96], [0.99, 1.47, 34.96], [3.56, 8.8, 34.96], [1.84, 4.82, 34.76], [4.41, 5.46, 34.76], [3.32, 4.36, 34.24], [0.75, 5.91, 34.24], [1.02, 1.47, 33.33], [3.59, 8.81, 33.33], [2.49, 1.01, 32.81], [5.06, 0.37, 32.81], [3.32, 4.34, 32.63], [0.74, 5.93, 32.62], [0.64, 2.85, 32.62], [3.19, 7.42, 32.61], [4.22, 6.05, 31.48], [1.66, 4.24, 31.5], [4.22, 2.91, 31.51], [1.65, 7.35, 31.45], [0.13, 7.38, 30.29], [2.71, 2.9, 30.31], [2.55, 5.82, 30.37], [5.12, 4.38, 30.38], [3.57, 0.46, 30.17], [0.99, 0.93, 30.11], [4.98, 8.79, 29.55], [2.44, 1.48, 29.62], [2.5, 6.0, 28.76], [5.09, 4.35, 28.78], [3.93, 5.38, 28.15], [1.29, 5.06, 28.13], [4.93, 8.89, 27.94], [2.45, 1.53, 27.99], [2.29, 7.47, 28.29], [4.89, 2.94, 28.07], [3.15, 8.57, 27.03], [3.42, 2.78, 26.77]], "largest_force_eV_per_A": 0.064}, "notes_on_the_results": {"warnings": ["ZnSiO₃'s bare levels, and so the dipole, are those of its partly filled plane, and may be far from a real surface's. So may the line-up, where the crystals hardly bond.", "The joined cell has rearranged, moving an atom of Mg in Mg₄Ta₂O₉ by 1.9 Å, and another search could end elsewhere.", "Alone, the slab of ZnSiO₃ has rearranged, moving an atom of Zn by 2.7 Å. Its bare levels are that slab's, and the work is measured against it.", "The joined cell is the search's own, and wasn't started again from the lower bare film, so it may not be the lowest. A lower one would have a higher work, and could have another line-up and dipole.", "The comparison with measurements had each search's own bare slabs and joined cell, so it doesn't test a work that is found this way."]}, "run_times": ["structure search with the learned potential PET-MAD and D3 (170 atoms): 617 s on 16 vCPUs (AMD EPYC).", "r²SCAN+rVV10 potentials and edges of a bulk crystal in our DFT code, 2 runs (20 to 30 atoms): 7 to 8 s each on 16 vCPUs (AMD EPYC).", "HSE06 band edges of a bulk crystal in our DFT code (30 atoms): 26 s on 60 vCPUs (AMD EPYC).", "HSE06 band edges of a bulk crystal in our DFT code (20 atoms): 13 s on 16 vCPUs (AMD EPYC).", "r²SCAN+rVV10 relaxation of a slab in our DFT code, 3 runs (80 to 170 atoms): 55 to 410 s each on 16 vCPUs (AMD EPYC).", "r²SCAN+rVV10 single point of a slab in our DFT code, 3 runs (80 to 170 atoms): 72 to 256 s each on 16 vCPUs (Intel Xeon).", "r²SCAN+rVV10 relaxation of the film that starts from the table's slab in our DFT code (80 atoms): 99 s on 16 vCPUs (Intel Xeon).", "r²SCAN+rVV10 single point of the film that starts from the table's slab in our DFT code (80 atoms): 41 s on 16 vCPUs (Intel Xeon).", "HSE06 band edges of Mg₄Ta₂O₉, at listed points and over the zone, in our DFT code (30 atoms): 21 s on 16 vCPUs (AMD EPYC).", "HSE06 band edges of ZnSiO₃, at listed points and over the zone, in our DFT code (20 atoms): 12 s on 16 vCPUs (AMD EPYC)."]}